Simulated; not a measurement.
{"formula": "PaPu2F12", "space_group": "C2/m", "property": "Bader charges", "method": {"name": "r²SCAN+U (U = 1 eV on Pu), with Bader's analysis of the density", "program": "our DFT code", "known_error": "In our tests on over 100 crystals, our DFT code's and VASP's mean charges of an element differed by 0.01 e in the median, and by about 0.3 e at most, in perchlorates, where our DFT code's match a calculation with all the electrons."}, "notes": ["A Bader charge is not an oxidation state: in a salt it's usually smaller, and in an alloy it also counts how the atoms share the space.", "Our own script averages the atoms' charges, and gives any maximum of the density on a bond between two like atoms of a non-metal or metalloid to those atoms.", "Electrons between the atoms, as in an electride, count as an atom's unless the density has a maximum there.", "The values leave out spin–orbit coupling.", "The remaining notes are on the crystal's structure and ground state.", "Few compounds of Pa have been made, so a missing competing phase is likelier than usual.", "r²SCAN+U can choose the wrong magnetic order, or give one to a crystal that really has none."], "caution": "The crystal's structure or ground state is in some doubt; see the notes after the results.", "values": {"mean_charges_e": {"Pa": 3.37, "Pu": 2.67, "F": -0.73}, "mean_basin_volumes_Å3": {"Pa": 13.7, "Pu": 16.6, "F": 14.6}}, "structure": {"cell": {"a": 13.332, "b": 10.715, "c": 8.353, "beta": 129.14}, "sites": [["Pa", "4g", 0, 0.2187, 0], ["Pu", "4i", 0.1927, 0, 0.8188], ["Pu", "4i", 0.3524, 0, 0.4854], ["F", "2a", 0, 0, 0], ["F", "2c", 0, 0, 0.5], ["F", "4h", 0, 0.3804, 0.5], ["F", "4i", 0.228, 0, 0.5891], ["F", "4i", 0.2921, 0, 0.1576], ["F", "8j", 0.0585, 0.3585, 0.2407], ["F", "8j", 0.0694, 0.1427, 0.8376], ["F", "8j", 0.1738, 0.3385, 0.0845], ["F", "8j", 0.1852, 0.1483, 0.2815]], "relaxed_in": "r²SCAN+U (U = 1 eV on Pu)", "starting_structure": "a guess, made by putting other elements into another crystal's structure, and relaxing or resizing it with learned potentials"}, "ground_state": {"method": "r²SCAN+U", "program": "our DFT code", "energy_above_hull_meV_per_atom": 21, "magnetic_order": "ferromagnetic", "kind_of_order_is_decided_in_this_method": false}, "notes_on_the_results": {"notes": ["The basins leave out 4% of the cell, where the density is under 0.001 electrons per bohr³.", "The remaining notes are on the crystal's structure and ground state.", "The ground state's moments on plutonium are the spins alone, without the orbital moments that spin–orbit coupling brings. The real moments on plutonium, and their order, may be quite different, or they may vanish.", "The magnetic order is undecided, since the lowest states are too close to rank with confidence.", "The ground state's Fermi level lies less than 0.1 eV above a gap of about 1.4 eV, with 2 electrons between them for every 30 atoms, and about 0.1 eV below a gap of about 0.4 eV, with 2 holes between them for every 30 atoms. r²SCAN puts the filled 5f levels of protactinium too high and the empty ones too low, which can close a gap, and then makes its magnetic order unreliable. Such salts are usually insulators, so the real crystal may well have a gap."]}, "run_times": {"this_property": ["Our DFT code, r²SCAN+U single point with Bader charges (30 atoms, 192 k-points, spin-polarised): 3.7 min on 16 vCPUs (AMD EPYC)."]}}